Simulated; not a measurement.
{"material": "Fm-3m BaTe(100) on P-3m1 Sm₂O₂S(0001)", "family": "junctions of semiconductors and insulators", "design": {"substrate": "Sm2O2S", "film": "BaTe", "fit": 1}, "method": "One abrupt interface between two stoichiometric slabs in vacuum, at 0 K, with the film strained to the substrate. Indices are on the axes of each space group's standard setting. Each crystal was relaxed beforehand in r²SCAN+rVV10 in VASP. The learned potential PET-MAD ranked its faces and endings, and with D3 chose the arrangement, and but for magnetic metals and some other magnets set the film's thinning and inner displacements and each slab's far face, which DFT holds as they are. r²SCAN+rVV10 in our DFT code (PAW, 480 eV, dipole correction) relaxed up to 6 Å on each side of the interface, and the same atoms of each slab alone, for up to three pairs of endings. The values are those of the pair with the highest work of separation less the cost of its two cuts, which is the potential's less what the bare slabs gain in DFT. Band edges are those of the unstrained bulk crystals in HSE06, plus any spin–orbit shift from r²SCAN in VASP, lined up by the atoms' potentials in each slab's middle, and followed to the interface along any field there.", "check_against_measurements": {"summary": "The valence offsets were compared with published measurements on 103 pairs, whatever face was measured, and the conduction offsets on 40, many of them derived from measured gaps. They were 0.91 and 0.93 eV off (root mean square). Half of the valence offsets were within 0.38 eV, but 19 missed by over 1 eV, and the worst by 3.9 eV. Sorted afterwards, those with a face that is said to be made neutral by a partly filled plane, or with a warning of a field, did no better than predicting no change, and those with a gap of over 6 eV were about 1.2 eV off. The work and the dipole are unchecked. About a fifth of the library was added after this comparison: most of its magnets, ordered alloys and semimetals, every crystal of over 24 atoms, and those with Pr, Nd or a noble gas.", "properties": {"valence offset": {"bar": "missed, with a mean error in a change of 0.92 eV, against a bar of 0.35 and 1.76 for predicting no change", "least_change_taken_as_resolved": "0.95 eV"}, "conduction offset": {"bar": "missed, with a mean error in a change of 0.70 eV, against a bar of 0.35 and 1.42 for predicting no change", "least_change_taken_as_resolved": "0.95 eV"}}}, "known_limit": "Where our DFT code holds a lanthanide's 4f shell in the core, it uses pslibrary's PAW files with an added f projector. That projector was set by agreement with VASP, so a repeat in VASP isn't wholly independent. Our DFT code often warns that a k-mesh, which is shifted off Γ, lacks the crystal's symmetry. For 107 bulk crystals with that warning, the HSE06 gaps were within 0.1 eV of VASP's. Its effect on the slabs is untested.", "warnings": ["The 4f electrons of Sm are held in the core, as for a trivalent atom, by pslibrary's PAW files with an added f projector that was set by agreement with VASP.", "Nothing tests how far the two crystals would react in time, or whether this interface could be grown. Other faces, endings or oxygen contents can give very different values."], "caution": "Some of these results are doubtful; see the notes after them.", "substrate": {"formula": "Sm2O2S", "space_group": "P-3m1", "lattice_lengths_A": [3.892, 3.892, 6.72], "face": "(0001)", "cells_in_the_ending": 1, "outer_planes_before_relaxing": "O, Sm at 0.6 Å, S at 2.5 Å", "on_the_relaxed_bare_face": "each element's outermost atom lies at a depth of 0.0 Å for O, 0.6 Å for Sm and 2.5 Å for S", "hse06_gap_eV": 3.93, "r2scan_rvv10_gap_without_spin_orbit_coupling_eV": 3.23, "spin_orbit_coupling_included": true, "bare_ionisation_energy_eV": 5.91, "bare_electron_affinity_eV": 1.98}, "film": {"formula": "BaTe", "space_group": "Fm-3m", "lattice_lengths_A": [7.02, 7.02, 7.02], "face": "(100)", "cells_in_the_ending": 1, "outer_planes_before_relaxing": "BaTe, BaTe at 3.5 Å", "on_the_relaxed_bare_face": "each element's outermost atom lies at a depth of 0.0 Å for Te and 0.1 Å for Ba", "note": "The lattice lengths are the unstrained crystal's, and the bare levels the strained film's.", "hse06_gap_eV": 2.04, "r2scan_rvv10_gap_without_spin_orbit_coupling_eV": 1.92, "spin_orbit_coupling_included": true, "bare_ionisation_energy_eV": 4.48, "bare_electron_affinity_eV": 2.43}, "fit": "5 cells of BaTe(100) on 9 of Sm₂O₂S(0001), with [001] along [1-100], in 118.1 Å² and 195 atoms; the film is strained by −0.2% and −4.0% in the plane and +0.7% along its normal", "values": {"valence_offset_eV": 1.52, "conduction_offset_eV": -0.37, "work_of_separation_J_per_m2": 0.51, "shortest_distance_across_A": 2.76, "interface_dipole_eV": 0.09, "alignment": "straddling (type I), with the lower conduction edge in BaTe and the higher valence edge in BaTe"}, "standard_errors": {}, "definitions": {"valence_offset_eV": "The film's valence edge less the substrate's.", "conduction_offset_eV": "The film's conduction edge less the substrate's.", "work_of_separation_J_per_m2": "The energy to part the interface into two relaxed slabs, with the film still strained.", "shortest_distance_across_A": "The shortest distance between an atom of the substrate and one of the film.", "interface_dipole_eV": "How far joining raises the film's levels against the substrate's, from where a common vacuum level puts them."}, "search": ["the learned potential PET-MAD, with D3's dispersion, relaxed 32 placings, and has a work of separation of 0.61 J/m² for this one", "Sm₂O₂S ends, before relaxing and in one cell of its face, in O, Sm at 0.6 Å, S at 2.5 Å", "BaTe ends, before relaxing and in one cell of its face, in BaTe, BaTe at 3.5 Å", "the potential has no spin, and was given Y in place of Sm"], "other_endings": [], "bonding": "shortest distance across 2.76 Å (Ba–O, the film's atom first); contacts within 1.17 times their covalent radii and 0.7 Å of both atoms' shortest: Ba–O 4.2 per nm² at 2.76–3.18 Å, Te–Sm 3.4 per nm² at 3.33–3.63 Å, Ba–Sm 0.8 per nm² at 3.73 Å", "structure": {"cell_A": [[0.0, 6.741, 0.0], [-17.514, -3.37, 0.0], [0.0, 0.0, 51.84]], "symbols": "O Sm S Sm O O Sm S Sm O O Sm S Sm O O Sm S Sm O O Sm S Sm O O Sm S Sm O O Sm S Sm O O Sm S Sm O O Sm S Sm O O Sm S Sm O O Sm S Sm O O Sm S Sm O O Sm S Sm O O Sm S Sm O O Sm S Sm O O Sm S Sm O O Sm S Sm O O Sm S Sm O O Sm S Sm O O Sm S Sm O O Sm S Sm O O Sm S Sm O O Sm S Sm O O Sm S Sm O O Sm S Sm O O Sm S Sm O O Sm S Sm O Ba Te Ba Te Ba Te Ba Te Ba Te Ba Te Ba Te Ba Te Ba Te Ba Te Ba Te Ba Te Ba Te Ba Te Ba Te Ba Te Ba Te Ba Te Ba Te Ba Te Ba Te Ba Te Ba Te Ba Te Ba Te Ba Te Ba Te Ba Te Ba Te Ba Te", "substrate_atoms": 135, "positions_from_the_learned_potential_A": [[-15.57, 2.25, 6.67], [-13.62, 1.12, 7.23], [-15.57, 0.0, 9.08], [-15.57, 2.25, 10.93], [-13.62, 1.12, 11.46], [-15.57, 2.25, 13.2], [-13.62, 1.12, 13.8], [-15.57, -0.0, 15.69], [-15.57, 2.25, 17.58], [-13.62, 1.12, 18.18], [-15.57, 2.25, 19.92], [-13.62, 1.13, 20.42], [-15.41, 0.01, 22.24], [-15.53, 2.26, 24.07], [-13.67, 1.13, 24.9], [-11.68, 2.25, 6.67], [-9.73, 1.12, 7.23], [-11.68, 0.0, 9.08], [-11.68, 2.25, 10.93], [-9.73, 1.12, 11.46], [-11.68, 2.25, 13.2], [-9.73, 1.12, 13.8], [-11.68, -0.0, 15.69], [-11.68, 2.25, 17.58], [-9.73, 1.12, 18.18], [-11.68, 2.25, 19.92], [-9.75, 1.13, 20.41], [-11.84, 0.01, 22.28], [-11.7, 2.23, 24.2], [-9.86, 1.1, 24.4], [-13.62, -1.12, 6.67], [-11.68, 4.49, 7.23], [-13.62, 3.37, 9.08], [-13.63, -1.13, 10.93], [-11.68, -2.25, 11.46], [-13.62, -1.12, 13.2], [-11.68, -2.25, 13.8], [-13.62, 3.37, 15.69], [-13.62, -1.12, 17.58], [-11.68, -2.25, 18.18], [-13.62, -1.12, 19.92], [-11.7, -2.24, 20.42], [-13.6, 3.38, 22.37], [-13.64, -1.18, 24.37], [-11.59, 4.51, 24.8], [-7.78, 2.25, 6.67], [-5.84, 1.12, 7.23], [-7.79, 0.0, 9.08], [-7.79, 2.25, 10.93], [-5.84, 1.12, 11.46], [-7.78, 2.25, 13.2], [-5.84, 1.12, 13.8], [-7.78, -0.0, 15.69], [-7.78, 2.25, 17.58], [-5.84, 1.12, 18.18], [-7.78, 2.25, 19.92], [-5.83, 1.13, 20.47], [-7.8, 0.0, 22.21], [-8.02, 2.26, 24.01], [-6.72, 0.88, 25.07], [-9.73, -1.12, 6.67], [-7.79, 4.49, 7.23], [-9.73, 3.37, 9.08], [-9.73, -1.13, 10.93], [-7.78, 4.49, 11.46], [-9.73, -1.12, 13.2], [-7.78, 4.49, 13.8], [-9.73, 3.37, 15.69], [-9.73, -1.12, 17.58], [-7.78, 4.49, 18.18], [-9.73, -1.12, 19.92], [-7.79, 4.49, 20.43], [-9.84, 3.38, 22.18], [-9.9, -1.07, 23.84], [-8.21, 4.49, 24.6], [-3.89, 2.25, 6.67], [-1.95, 1.12, 7.23], [-3.89, 0.0, 9.08], [-3.9, 2.25, 10.93], [-1.95, 1.12, 11.46], [-3.89, 2.25, 13.2], [-1.95, 1.12, 13.8], [-3.89, -0.0, 15.69], [-3.89, 2.25, 17.58], [-1.95, 1.12, 18.18], [-3.89, 2.25, 19.92], [-1.94, 1.12, 20.43], [-3.91, -0.01, 22.57], [-3.35, 2.26, 24.38], [-1.48, 1.14, 24.73], [-5.84, 5.62, 6.67], [-3.89, 4.49, 7.23], [-5.84, 3.37, 9.08], [-5.84, 5.62, 10.93], [-3.89, 4.49, 11.46], [-5.84, 5.62, 13.2], [-3.89, 4.49, 13.8], [-5.84, 3.37, 15.69], [-5.84, 5.62, 17.58], [-3.89, 4.49, 18.18], [-5.84, 5.62, 19.92], [-3.9, 4.5, 20.47], [-5.8, 3.36, 22.52], [-6.38, -1.09, 24.34], [-3.08, 4.24, 25.1], [-0.0, 2.25, 6.67], [-15.57, -2.25, 7.23], [-0.0, 0.0, 9.08], [-0.0, 2.25, 10.93], [-15.57, -2.25, 11.46], [-0.0, 2.25, 13.2], [-15.57, -2.25, 13.8], [0.0, 0.0, 15.69], [-0.0, 2.25, 17.58], [-15.57, -2.25, 18.18], [-0.0, 2.25, 19.92], [-15.55, -2.24, 20.42], [-17.45, 3.37, 22.18], [-17.33, -1.07, 23.82], [-15.64, -2.25, 24.69], [-1.95, 5.62, 6.67], [-0.0, 4.49, 7.23], [-1.95, 3.37, 9.08], [-1.95, 5.62, 10.93], [-0.0, 4.49, 11.46], [-1.95, 5.62, 13.2], [-0.0, 4.49, 13.8], [-1.95, 3.37, 15.69], [-1.95, 5.62, 17.58], [-0.0, 4.49, 18.18], [-1.95, 5.62, 19.92], [-17.5, 1.13, 20.41], [-1.93, 3.37, 22.24], [-1.69, 5.6, 24.12], [-17.35, 1.09, 24.4], [-13.85, -1.98, 45.08], [-13.85, 1.39, 45.17], [-13.85, 1.39, 41.66], [-13.85, -1.98, 41.64], [-13.85, -1.99, 38.13], [-13.85, 1.39, 38.13], [-13.85, 1.39, 34.59], [-13.85, -1.99, 34.59], [-13.85, -1.96, 31.06], [-13.85, 1.41, 31.15], [-13.85, 1.4, 27.65], [-13.83, -1.93, 27.58], [-3.34, 1.39, 45.08], [-3.34, 4.76, 45.17], [-3.34, 4.76, 41.66], [-3.34, 1.39, 41.64], [-3.35, 1.39, 38.13], [-3.35, 4.76, 38.13], [-3.35, 4.76, 34.59], [-3.35, 1.39, 34.59], [-3.35, 1.36, 31.05], [-3.33, 4.73, 31.15], [-3.27, 4.63, 27.64], [-3.44, 1.27, 27.49], [-17.35, 1.39, 45.08], [-17.35, -1.98, 45.17], [-17.35, -1.98, 41.66], [-17.35, 1.39, 41.64], [-17.36, 1.39, 38.13], [-17.36, -1.99, 38.13], [-17.36, -1.99, 34.59], [-17.36, 1.39, 34.59], [-17.35, 1.4, 31.07], [-17.37, -1.97, 31.02], [-17.38, -2.02, 27.41], [-17.29, 1.41, 27.6], [-10.35, 1.39, 45.08], [-10.35, -1.98, 45.17], [-10.35, -1.98, 41.66], [-10.35, 1.39, 41.64], [-10.35, 1.39, 38.13], [-10.35, -1.99, 38.13], [-10.35, -1.99, 34.59], [-10.35, 1.39, 34.59], [-10.36, 1.4, 31.05], [-10.33, -1.97, 31.02], [-10.36, 4.74, 27.44], [-10.44, 1.43, 27.54], [-6.84, 4.76, 45.08], [-6.84, 1.39, 45.17], [-6.84, 1.39, 41.66], [-6.84, 4.76, 41.64], [-6.85, 4.76, 38.13], [-6.85, 1.39, 38.13], [-6.85, 1.39, 34.59], [-6.85, 4.76, 34.59], [-6.83, 4.73, 31.04], [-6.85, 1.36, 31.13], [-6.88, 1.26, 27.61], [-6.68, 4.64, 27.5]], "relaxed_positions_A": [[-15.57, 2.25, 6.67], [-13.62, 1.12, 7.23], [-15.57, 0.0, 9.08], [-15.57, 2.25, 10.93], [-13.62, 1.12, 11.46], [-15.57, 2.25, 13.2], [-13.62, 1.12, 13.8], [-15.57, 0.0, 15.69], [-15.57, 2.25, 17.58], [-13.62, 1.12, 18.18], [-15.57, 2.25, 19.92], [-13.62, 1.13, 20.53], [-15.47, -0.0, 22.4], [-15.61, 2.24, 24.31], [-13.66, 1.13, 25.13], [-11.68, 2.25, 6.67], [-9.73, 1.12, 7.23], [-11.68, 0.0, 9.08], [-11.68, 2.25, 10.93], [-9.73, 1.12, 11.46], [-11.68, 2.25, 13.2], [-9.73, 1.12, 13.8], [-11.68, 0.0, 15.69], [-11.68, 2.25, 17.58], [-9.73, 1.12, 18.18], [-11.68, 2.25, 19.92], [-9.74, 1.12, 20.51], [-11.76, 0.0, 22.43], [-11.62, 2.22, 24.43], [-9.66, 1.09, 24.64], [-13.62, -1.12, 6.67], [-11.68, 4.49, 7.23], [-13.62, 3.37, 9.08], [-13.63, -1.13, 10.93], [-11.68, -2.25, 11.46], [-13.62, -1.12, 13.2], [-11.68, -2.25, 13.8], [-13.62, 3.37, 15.69], [-13.62, -1.12, 17.58], [-11.68, -2.25, 18.18], [-13.62, -1.12, 19.92], [-11.69, -2.25, 20.52], [-13.61, 3.38, 22.52], [-13.64, -1.18, 24.57], [-11.52, 4.5, 25.02], [-7.78, 2.25, 6.67], [-5.84, 1.12, 7.23], [-7.79, 0.0, 9.08], [-7.79, 2.25, 10.93], [-5.84, 1.12, 11.46], [-7.78, 2.25, 13.2], [-5.84, 1.12, 13.8], [-7.78, 0.0, 15.69], [-7.78, 2.25, 17.58], [-5.84, 1.12, 18.18], [-7.78, 2.25, 19.92], [-5.83, 1.13, 20.52], [-7.71, -0.01, 22.34], [-7.8, 2.26, 24.11], [-5.97, 1.13, 25.07], [-9.73, -1.12, 6.67], [-7.79, 4.49, 7.23], [-9.73, 3.37, 9.08], [-9.73, -1.13, 10.93], [-7.78, 4.49, 11.46], [-9.73, -1.12, 13.2], [-7.78, 4.49, 13.8], [-9.73, 3.37, 15.69], [-9.73, -1.12, 17.58], [-7.78, 4.49, 18.18], [-9.73, -1.12, 19.92], [-7.78, 4.49, 20.51], [-9.78, 3.36, 22.33], [-9.72, -1.11, 24.06], [-7.89, 4.46, 24.71], [-3.89, 2.25, 6.67], [-1.95, 1.12, 7.23], [-3.89, 0.0, 9.08], [-3.9, 2.25, 10.93], [-1.95, 1.12, 11.46], [-3.89, 2.25, 13.2], [-1.95, 1.12, 13.8], [-3.89, 0.0, 15.69], [-3.89, 2.25, 17.58], [-1.95, 1.12, 18.18], [-3.89, 2.25, 19.92], [-1.96, 1.12, 20.51], [-3.94, 0.0, 22.5], [-3.85, 2.2, 24.54], [-1.8, 1.11, 24.83], [-5.84, 5.62, 6.67], [-3.89, 4.49, 7.23], [-5.84, 3.37, 9.08], [-5.84, 5.62, 10.93], [-3.89, 4.49, 11.46], [-5.84, 5.62, 13.2], [-3.89, 4.49, 13.8], [-5.84, 3.37, 15.69], [-5.84, 5.62, 17.58], [-3.89, 4.49, 18.18], [-5.84, 5.62, 19.92], [-3.9, 4.5, 20.52], [-5.77, 3.37, 22.47], [-5.89, -1.16, 24.5], [-3.8, 4.51, 25.11], [-0.0, 2.25, 6.67], [-15.57, -2.25, 7.23], [-0.0, 0.0, 9.08], [-0.0, 2.25, 10.93], [-15.57, -2.25, 11.46], [0.0, 2.25, 13.2], [-15.57, -2.25, 13.8], [0.0, 0.0, 15.69], [0.0, 2.25, 17.58], [-15.57, -2.25, 18.18], [0.0, 2.25, 19.92], [-15.56, -2.25, 20.52], [-17.5, 3.36, 22.32], [-17.52, -1.11, 24.03], [-15.73, -2.25, 24.92], [-1.95, 5.62, 6.67], [-0.0, 4.49, 7.23], [-1.95, 3.37, 9.08], [-1.95, 5.62, 10.93], [0.0, 4.49, 11.46], [-1.95, 5.62, 13.2], [0.0, 4.49, 13.8], [-1.95, 3.37, 15.69], [-1.95, 5.62, 17.58], [0.0, 4.49, 18.18], [-1.95, 5.62, 19.92], [-17.51, 1.12, 20.51], [-2.04, 3.36, 22.37], [-1.91, 5.63, 24.21], [-17.54, 1.09, 24.59], [-13.84, -1.87, 45.32], [-13.83, 1.5, 45.4], [-13.83, 1.5, 41.9], [-13.84, -1.87, 41.88], [-13.84, -1.88, 38.36], [-13.84, 1.5, 38.36], [-13.84, 1.5, 34.83], [-13.84, -1.88, 34.83], [-13.84, -1.87, 31.32], [-13.84, 1.5, 31.36], [-13.84, 1.46, 27.87], [-13.83, -1.88, 27.82], [-3.33, 1.5, 45.32], [-3.32, 4.87, 45.4], [-3.33, 4.87, 41.9], [-3.33, 1.5, 41.88], [-3.33, 1.5, 38.36], [-3.33, 4.87, 38.36], [-3.33, 4.87, 34.83], [-3.33, 1.5, 34.83], [-3.33, 1.5, 31.32], [-3.33, 4.87, 31.33], [-3.35, 4.82, 27.82], [-3.37, 1.49, 27.81], [-17.34, 1.5, 45.32], [-17.34, -1.87, 45.4], [-17.34, -1.87, 41.9], [-17.34, 1.5, 41.88], [-17.34, 1.5, 38.36], [-17.34, -1.88, 38.36], [-17.34, -1.88, 34.83], [-17.34, 1.5, 34.83], [-17.34, 1.5, 31.31], [-17.34, -1.87, 31.23], [-17.33, -1.93, 27.66], [-17.31, 1.5, 27.79], [-10.33, 1.5, 45.32], [-10.33, -1.87, 45.4], [-10.33, -1.87, 41.9], [-10.33, 1.5, 41.88], [-10.34, 1.5, 38.36], [-10.34, -1.88, 38.36], [-10.34, -1.88, 34.83], [-10.34, 1.5, 34.83], [-10.34, 1.5, 31.3], [-10.34, -1.87, 31.26], [-10.39, 4.83, 27.72], [-10.41, 1.51, 27.78], [-6.83, 4.87, 45.32], [-6.83, 1.5, 45.4], [-6.83, 1.5, 41.9], [-6.83, 4.87, 41.88], [-6.83, 4.87, 38.36], [-6.83, 1.5, 38.36], [-6.83, 1.5, 34.83], [-6.83, 4.87, 34.83], [-6.83, 4.87, 31.31], [-6.84, 1.5, 31.3], [-6.78, 1.47, 27.77], [-6.76, 4.88, 27.78]], "largest_force_eV_per_A": 0.047}, "notes_on_the_results": {"warnings": ["The slab of Sm₂O₂S carries a field, by which its levels are put 0.14 eV lower at the interface than in its middle. The values are less sure for that."]}, "run_times": ["structure search with the learned potential PET-MAD and D3 (195 atoms): 287 s on 16 vCPUs (AMD EPYC).", "r²SCAN+rVV10 potentials and edges of a bulk crystal in our DFT code, 2 runs (2 to 5 atoms): 7 to 9 s each on 16 vCPUs (AMD EPYC).", "HSE06 band edges of a bulk crystal in our DFT code (5 atoms): 22 s on 16 vCPUs (AMD EPYC).", "HSE06 band edges of a bulk crystal in our DFT code (2 atoms): 9 s on 16 vCPUs (AMD EPYC).", "r²SCAN+rVV10 relaxation of a slab in our DFT code, 5 runs (60 to 195 atoms): 120 to 4,179 s each on 16 vCPUs (Intel Xeon).", "r²SCAN+rVV10 single point of a slab in our DFT code, 3 runs (60 to 195 atoms): 109 to 773 s each on 16 vCPUs (Intel Xeon)."]}